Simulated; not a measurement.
{"property": "segregation of a dopant, solute or vacancy to a planar fault", "host": "Pt", "host_structure": "fcc", "fault": "top of the slip by 1/6[1 1 -2] on (1 1 1)", "guest": "Pb on a site of Pt", "series": ["Guests on sites of Pt at the top of the slip by 1/6[1 1 -2] on (1 1 1) in fcc Pt"], "definition": "A segregation energy is that of the cell with the guest at a site, less that with it at the reference, 10.3 Å from the fault's middle. A negative one means that the fault binds the guest. The crystal has slipped by 0.88 of the vector, where its energy is highest, so a negative one lowers the barrier to slip.", "method": "r²SCAN, with plane waves and PAW, in a fixed periodic cell of 120 sites, in which the faults lie 23 Å apart and the guest 9.7 Å from its images. The learned potential PET-MAD, which knows no charge, relaxed 15 starts, with the guest or its neighbours pushed off each site. r²SCAN relaxed every atom, from each ideal site, keeping each start's symmetry, with each atomic plane's centre held sideways. The plane waves faded out smoothly about a cutoff of 570 eV, with Gaussian smearing of 0.2 eV, and energies are taken to zero width. It was relaxed on 4×4×1 k-points, and its energy is on 7×7×2. The DFT code's search for lower electronic states ran on each final structure, on the coarser mesh, and included magnetic ones. PBEsol and RPBE repeated the main sites as single points on r²SCAN's structures, at 330 and 330 eV. The structures were scaled by 0.994 for PBEsol and 1.013 for RPBE, which brings the pure host to that functional's own volume. There is no spin–orbit coupling, and no vibration or temperature. Neighbours are listed out to 3.40 Å, or to 1.22 times the nearest one's distance if that is more.", "known_errors": "These segregation energies haven't been checked against measurements. Wider or longer cells, or denser k-meshes, moved the energies of ten substitutional solutes in nonmagnetic elemental metals by 0.005 eV (5%) on average, and at most by 0.02. Larger cells weren't tried in compounds. A search with three times the starts and no symmetry changed one of 13 cases drawn at random, none of them an interstitial, by over 0.01 eV. That was Ni in TiN, by 0.06, which can leave its site in several directions. A metal's expansion is an estimate, corrected by the finer mesh's stress and a guessed stiffness, and can differ by 0.05 Å from its relaxed structure's.", "segregation_energy_on_the_site_nearest_the_fault's_middle_eV": {"r2SCAN": -0.262, "PBEsol": -0.256, "RPBE": -0.247}, "agreement": "The methods agree on the sign. They span 0.015, or 6% of their mean size.", "sites": [{"height_ang": -1.17, "segregation_energy_eV": {"r2SCAN": -0.262, "PBEsol": -0.256, "RPBE": -0.247}, "r2SCAN": {"without_the_guest": {"neighbours_ang": "8 Pt at 2.787, 3 Pt at 2.806, 1 Pt at 2.950", "bader_charge_e": -0.01}, "neighbours_ang": "2 Pt at 2.815, 2 Pt at 2.823, 2 Pt at 2.829, 1 Pt at 2.846, 1 Pt at 2.851, 1 Pt at 2.874, 2 Pt at 2.882, 1 Pt at 2.963", "move_off_the_site_ang": 0.05, "bader_charge_e": 0.94, "segregation_on_the_coarser_mesh_eV": -0.25}}, {"height_ang": -3.47, "segregation_energy_eV": {"r2SCAN": -0.129, "PBEsol": -0.12, "RPBE": -0.117}, "r2SCAN": {"without_the_guest": {"neighbours_ang": "3 Pt at 2.782, 6 Pt at 2.787, 3 Pt at 2.806", "bader_charge_e": 0.01}, "neighbours_ang": "2 Pt at 2.815, 4 Pt at 2.822, 2 Pt at 2.832, 1 Pt at 2.838, 3 Pt at 2.868", "move_off_the_site_ang": 0.07, "bader_charge_e": 0.97, "segregation_on_the_coarser_mesh_eV": -0.113}}, {"height_ang": -5.74, "segregation_energy_eV": {"r2SCAN": 0.013}, "r2SCAN": {"without_the_guest": {"neighbours_ang": "6 Pt at 2.784, 6 Pt at 2.787", "bader_charge_e": 0.0}, "neighbours_ang": "6 Pt at 2.818, 3 Pt at 2.827, 3 Pt at 2.835", "move_off_the_site_ang": 0.0, "bader_charge_e": 0.98, "segregation_on_the_coarser_mesh_eV": 0.019}}, {"height_ang": -8.01, "segregation_energy_eV": {"r2SCAN": 0.016}, "r2SCAN": {"without_the_guest": {"neighbours_ang": "12 Pt at 2.786", "bader_charge_e": 0.0}, "neighbours_ang": "6 Pt at 2.819, 5 Pt at 2.833, 1 Pt at 2.836", "move_off_the_site_ang": 0.01, "bader_charge_e": 0.97, "segregation_on_the_coarser_mesh_eV": 0.013}}, {"height_ang": -10.29, "role": "the reference", "stands_at_eV": 0.0, "r2SCAN": {"without_the_guest": {"neighbours_ang": "12 Pt at 2.787", "bader_charge_e": 0.0}, "neighbours_ang": "6 Pt at 2.819, 6 Pt at 2.836", "move_off_the_site_ang": 0.0, "bader_charge_e": 0.97}}], "change_in_the_fault's_energy_for_each_percent_of_those_sites_mJ_per_m2": {"about": "It's an estimate for dilute guests spread at random, with no segregation. One part sums the energies on the 6 atomic planes of Pt nearest the fault, and is uncertain by about 2.3, from the reference alone. The other is from the fault's own stress, as each per cent changes the lattice by +0.148%, taken as alike along all axes.", "r2SCAN": -11.5, "its_parts": {"from_the_sites": -18.0, "from_the_lattice": 6.5}}, "relaxation_volume_at_the_reference_from_the_cell's_pressure_r2SCAN_ang3": 6.8, "clean_fault_r2SCAN": {"energy_mJ_per_m2": 338, "expansion_along_the_normal_ang": 0.09, "volume_for_each_site_ang3": 15.37}, "perfect_crystal_r2SCAN": {"space_group": "Fm-3m (225)", "unstrained_cell_to_which_the_indices_refer": {"a_ang": 3.942, "b_ang": 3.942, "c_ang": 3.942, "alpha": 90.0, "beta": 90.0, "gamma": 90.0}, "bulk_modulus_at_fixed_shape_and_sites_GPa": 271}, "structures_r2SCAN": {"about": "The atoms are those nearest the guest, in Å from it, with z along the fault's normal.", "cell_ang": [[8.361, -4.827, 0.0], [0.0, 9.655, 0.0], [-0.167, 1.513, 22.847]], "at_a_height_of_-1.17_ang": ["Pb 0.000 0.000 0.000", "Pt -1.394 2.444 -0.044", "Pt 1.422 -2.431 -0.049", "Pt 1.280 -0.921 2.341", "Pt -0.156 1.568 2.344", "Pt -1.412 -2.450 -0.054", "Pt -2.830 -0.002 -0.053", "Pt 1.434 2.458 -0.057", "Pt 2.850 0.010 -0.060", "Pt -1.397 -0.809 -2.378", "Pt 0.013 1.628 -2.376", "Pt 1.420 -0.807 -2.378", "Pt -1.586 -0.918 2.328", "Pt 2.612 1.507 2.287", "Pt -2.772 1.613 -2.359", "Pt 0.011 -3.211 -2.359", "Pt 2.796 1.613 -2.363", "Pt -2.925 1.507 2.292", "Pt -0.155 -3.289 2.292", "Pt -0.157 -0.092 4.607", "Pt 1.235 3.954 2.295", "Pt 4.042 -0.910 2.293", "Pt -4.167 -2.409 -0.064", "Pt -4.168 2.421 -0.060", "Pt 0.015 -4.822 -0.058", "Pt -1.550 3.953 2.298", "Pt 2.651 -3.321 2.296", "Pt -2.780 -3.215 -2.370", "Pt -1.379 4.030 -2.367", "Pt 2.803 -3.212 -2.368"], "at_the_reference": ["Pb 0.000 0.000 0.000", "Pt 1.409 2.442 0.003", "Pt 2.819 0.000 0.001", "Pt -2.819 -0.001 0.002", "Pt -1.409 2.441 0.004", "Pt -1.410 -2.443 0.002", "Pt 1.409 -2.442 0.002", "Pt 0.000 1.632 -2.317", "Pt 1.414 -0.817 -2.317", "Pt -1.415 -0.816 -2.317", "Pt 1.413 0.815 2.320", "Pt -0.001 -1.633 2.320", "Pt -1.414 0.815 2.321", "Pt 2.788 1.610 -2.284", "Pt -2.789 1.610 -2.284", "Pt 0.000 -3.221 -2.285", "Pt -2.789 -1.610 2.287", "Pt 2.789 -1.610 2.287", "Pt 0.000 3.220 2.289", "Pt 4.180 2.414 0.002", "Pt 0.000 4.827 0.003", "Pt -4.180 2.414 0.002", "Pt 4.185 -0.806 -2.288", "Pt -2.790 -3.222 -2.288", "Pt -1.395 4.027 -2.288", "Pt 2.790 -3.222 -2.288", "Pt 2.790 3.222 2.291", "Pt -4.184 0.807 2.290", "Pt 1.395 -4.027 2.292", "Pt -2.790 3.222 2.291"]}, "run_times": ["r²SCAN relaxation of the perfect crystal, in the DFT code (1 atoms): 16 s on 8 vCPUs (AMD EPYC).", "r²SCAN single points of the perfect crystal, in the DFT code (10 atoms): 279 s on 8 vCPUs (AMD EPYC).", "r²SCAN relaxations and single points along a slip, in the DFT code, 2 runs (10 atoms): 552 to 7,448 s each on 16 vCPUs (Intel Xeon, Intel Xeon 6975P-C).", "a search of a guest's sites and forms on the learned potential PET-MAD (120 atoms): 66 s on 16 vCPUs (AMD EPYC).", "r²SCAN runs of the wide cell without a guest, in the DFT code, 2 runs (120 atoms): 329 to 2,115 s each on 16 vCPUs (Intel Xeon 6975P-C).", "r²SCAN relaxation and single point of a guest at one site, in the DFT code (120 atoms): 3,134 s on 32 vCPUs (AMD EPYC).", "r²SCAN relaxation and single point of a guest at one site, in the DFT code, 4 runs (120 atoms): 91 to 94 s each on one H100.", "PBEsol search for the perfect crystal's volume, in the DFT code (1 atoms): 5 s on 8 vCPUs (AMD EPYC).", "PBEsol single points on r²SCAN's structures, in the DFT code, 3 runs (120 atoms): 862 to 1,095 s each on 16 vCPUs (AMD EPYC 9755, Intel Xeon 6975P-C).", "RPBE search for the perfect crystal's volume, in the DFT code (1 atoms): 5 s on 8 vCPUs (AMD EPYC).", "RPBE single points on r²SCAN's structures, in the DFT code, 3 runs (120 atoms): 1,200 to 1,572 s each on 16 vCPUs (AMD EPYC 9755, Intel Xeon Platinum 8488C)."]}